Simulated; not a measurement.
{"formula": "FrLaTe4", "space_group": "P4/nbm", "property": "orbital make-up of the electronic states", "method": {"name": "r²SCAN+rVV10, with Löwdin's projections of the states", "program": "our DFT code", "known_error": "In our tests on 61 crystals, our DFT code and VASP agreed within 0.05 eV on a centre and 1 point on a share nine times in ten, but another choice of orbitals often changes a share by 10 to 60% of itself, and typically moves a centre by 0.1 eV, or by 0.3 for an early metal's d and 0.7 for a metal's p."}, "notes": ["Our DFT code projects the states on free atoms' orbitals, made orthogonal by Löwdin's method, and our own script averages over energy, so counts and shares are approximate.", "A shell's centre is the mean energy of the middle 80% of its filled states, over all its element's atoms, and its marks are the means around their 10% and 90% points. Its count includes its share of the bonds, so a formally empty shell has one too.", "Energies are from the valence-band top, and states are counted down to −12 eV, or −17 for La 5d, Te 5s and Te 5p. A shell may have gaps between its marks, so its centre is a mean and needn't be a level. Weight in a distant band can pull a mark far out, and the centre too.", "The shares of the highest filled and the lowest empty state are means over any states that are degenerate with them. Those within 0.3 eV can differ, since a flatter band nearby can outweigh that state.", "The rest of the states lies in shells that aren't named, such as most elements' outer s, or in no orbital, as between the atoms. Most metals' empty p shells aren't projected on, so their neighbours' counts and shares take in part of that weight.", "The d shell of La is wide enough to take in part of the neighbours' states, so its weight in the filled states can be too high.", "The f shell of La is empty in the free atom, so its count is mixed in from other states, and its weight in the filled states depends much on the projection.", "r²SCAN puts the empty f levels of La too low, so their share of the lowest empty states can be too high.", "These states are calculated without spin–orbit coupling, which would split Te 5p.", "The remaining notes are on the crystal's structure and ground state.", "Nearly all the compounds of Fr from which the hull is built are copies of like elements' compounds, so a missing competing phase is likelier than usual.", "Without spin–orbit coupling, a narrow gap in r²SCAN+rVV10 of a compound of Sb, Te, Hg or Tl can be too wide as well as too narrow."], "structure": {"origin_choice": 2, "cell": {"a": 7.024, "c": 9.718}, "sites": [["Fr", "2a", 0.25, 0.25, 0], ["La", "2b", 0.25, 0.25, 0.5], ["Te", "8m", 0.1094, 0.8906, 0.3011]], "relaxed_in": "r²SCAN+rVV10", "starting_structure": "a guess, made by putting other elements into another crystal's structure, with its cell estimated from like compounds, by learned potentials and a fit to DFT's volumes"}, "values": {"filled_shells": {"La 5d": {"electrons_per_atom": 1.9, "centre_eV": null, "lower_mark_eV": null, "upper_mark_eV": -1.0}, "La 4f": {"electrons_per_atom": 0.2, "centre_eV": -1.57, "lower_mark_eV": -4.1, "upper_mark_eV": -0.5}, "Te 5s": {"electrons_per_atom": 1.8, "centre_eV": -11.01, "lower_mark_eV": -12.3, "upper_mark_eV": -8.9}, "Te 5p": {"electrons_per_atom": 4.4, "centre_eV": -2.51, "lower_mark_eV": -4.7, "upper_mark_eV": -1.0}}, "shares_within_0.3_eV_of_the_valence_band_top_percent": {"Te 5p": 80, "La 5d": 10, "La 4f": 9, "the rest": 1}, "shares_within_0.3_eV_of_the_conduction_band_bottom_percent": {"Te 5p": 62, "La 5d": 19, "Te 5s": 7, "La 4f": 6, "the rest": 7}, "shares_of_the_highest_filled_state_percent": {"Te 5p": 80, "La 4f": 11, "La 5d": 9, "the rest": 1}, "shares_of_the_lowest_empty_state_percent": {"Te 5p": 58, "La 5d": 23, "Te 5s": 9, "La 4f": 3, "the rest": 6}}, "ground_state": {"method": "r²SCAN+rVV10", "program": "our DFT code", "energy_above_hull_meV_per_atom": 0, "magnetic_order": "none"}, "notes_on_the_results": {"notes": ["Part of La 5d lies far down, among the s bands, which pull its lower mark down to −9.5 eV, and can pull its centre too, which comes out at −2.93 eV, so neither is given as a value."]}, "run_times": {"this_property": ["Our DFT code, r²SCAN+rVV10 single point with density of states (12 atoms, 48 k-points, 384-point k-mesh for the density of states): 40 s on 16 vCPUs (Intel Xeon)."]}}